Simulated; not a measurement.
{"reaction": "WF6 + Si(O)(OSiH3)2 → W(OSiF(OSiH3)2)F5", "site": "Si(O)(OSiH3)2 stands for a silanone, which is an Si=O. The surface is silica.", "what": "Addition across Si=O. It breaks W–F, and makes W–O and Si–F.", "about": "In area-selective deposition, unwanted growth often starts at a few sites or flaws of the surface that should stay bare. This is one first reaction at such a site, of a precursor, a fragment of one, an inhibitor, a co-reactant or a by-product. The second reactant is a small molecule that stands for one site of a surface, and its other groups only cap the bonds that would go on into the solid. It's free in the gas, so it lacks the solid's stiffness, crowding and neighbouring sites, and a cap that bends round and binds can set a value or a trend. Each molecule is taken as a monomer, though some dimerise, as many of Al's do. The entropies and rates are those of two free molecules, so they don't give a chance of sticking to a surface. The reaction was listed by rule, so the same pair may react faster in another way, and its molecules may never have been made. A complex may be held by a cap, and needn't be the lowest. Formulas show which atoms were joined at the start, and no multiple bonds.", "method": {"program": "PySCF 2.15.1, in Gaussian basis sets with density fitting. Elements beyond Kr have scalar-relativistic core potentials, and lighter ones no relativity.", "search": "The learned potential OrbMol-v2 searched each molecule's shapes, conformers and spins. It sought the path from random guesses with the bonds half made, and by drawing the free molecules together, and followed each saddle down on both sides. Isomers of one complex are taken to interconvert freely.", "structures": "The lowest few forms of each molecule and the lowest path's saddles were relaxed in ωB97X-D3(BJ), in def2-TZVP with def2-SVP on C and H. So were that path's intermediates, and the reactants' complex and the deepest one where the potential binds them by over 34 kJ/mol, in one whole spin. That functional also gave the harmonic vibrations (by finite differences), the dipoles, the Mayer bond orders and the Hirshfeld charges, whose free atoms are spherical, spin-restricted Hartree–Fock ones.", "energies": "Single points on those structures in def2-TZVPD, with no counterpoise correction. ωB97M-V is the main method, and each molecule has the spin that is lowest in it. Open shells are unrestricted, and so is a singlet saddle, pair's complex or molecule with a partly filled d shell, where ωB97X-D3(BJ) finds that lower. Those states were tested for stability only in that functional, from which the others start. The d⁰ molecules of Cr, Ru and Os were tested too, unless a doubt says otherwise, but are taken as open shells only where all four functionals prefer that by 8 kJ/mol or more, since exact exchange favours it. Other singlet molecules are restricted and untested. r²SCAN has no exact exchange, and usually puts barriers too low. Spin–orbit coupling is left out, but for the levels of free O, OH and halogen atoms, which are from separate first-order PBE0 runs in our DFT code.", "thermal_terms": "Ideal gases at 1 bar, of rigid rotors with unscaled harmonic vibrations, each in one conformer. The entropy of modes under about 100 cm⁻¹ is damped by Grimme's formula. All the methods share these terms.", "rates": "Transition-state theory from the free reactants over each saddle, with Eckart's tunnelling. That is in series with their meeting, as hard spheres 5 Å across, and with the products' parting, by detailed balance with such a meeting (or for a single product, with its falling apart at kT/h). They're forward rates, in the limit of high pressure, with any complex in a steady state. An error of 10 kJ/mol changes one eightfold at 300 °C. The shared entropies' error can be tenfold too, and isn't in the spread."}, "known_errors": ["Against measurements on small molecules, ωB97M-V missed three of our five marks. Its reaction enthalpies are off by 7 kJ/mol on average (8%) in 27 cases with no transition metal, which passed, and by 20 (24%) in 14 with one, which missed. Its 16 rates of abstraction are off threefold on average, which passed. Its 12 other rates are off twentyfold, and their changes between like cases by 106%, which missed. The worst are its only two of transition metals: Ti(NMe2)4 with NH3 is ten million times too slow, for no known reason, and Fe(CO)4 with H2, which changes spin, 20,000 times too fast. Its 20 activation energies are off by 7 kJ/mol (42%), which missed. In that order CCSD(T), which lacks that Ti case, is off by 6%, 16%, elevenfold, eightfold and 21%. Four more cases have no calculated rate. Nearly all the rates are of silanes and germanes, and none is of Mo, W, Ru, Rh or Ir, nor of an exchange between centres, a silylation, an addition to an oxo or a transfer of O.", "In 47 random cases with a rate, most of them small, a separate search from other random starts gave one over ten times higher in 1 (2%), by 300,000 times, and over ten times lower in 2.", "DFT refines only the potential's lowest saddle for a stage, unless that fails. ", "No site's model was checked against a measurement on a surface. So a small difference between two sites may be chance."], "molecules": {"WF6": {"spin": "singlet", "reacting_bonds": ["W–F 1.84 Å, order 1.09"], "charges_e": ["W +0.99"], "dipole_D": 0.0, "symmetry_number": 24}, "Si(O)(OSiH3)2": {"spin": "singlet", "dipole_D": 2.97, "symmetry_number": 2}, "W(OSiF(OSiH3)2)F5": {"spin": "singlet", "reacting_bonds": ["W–O 1.83 Å, order 1.23", "Si–F 1.58 Å, order 1.23"], "charges_e": ["W +0.98", "Si +0.65"], "dipole_D": 2.22, "symmetry_number": 1}}, "the_parted_bond_in_the_product": "W–F 4.41 Å, order 0.00", "reaction_enthalpy_at_298_K_kJ_mol": {"ωB97M-V": -344.3, "PW6B95-D3(BJ)": -349.9, "PBE0-D3(BJ)": -346.3, "r²SCAN-D4": -339.9, "range": "10.0 kJ/mol, 3% of their mean size", "signs": "agree"}, "of_which_zero_point_kJ_mol": 7.4, "reaction_entropy_at_298_K_J_mol_K": -164.3, "ωB97M-V_reaction_free_energy_at_1_bar_kJ_mol": {"100 °C": -282.4, "200 °C": -265.1, "300 °C": -248.0, "400 °C": -230.9}, "paths": [{"whole_spin": "singlet", "tries": 88, "path": "The lowest found. A lower one may exist.", "stages": [{"no_barrier": "On the potential the free reactants can fall together into the product with no barrier. ωB97X-D3(BJ) single points at 24 places on that approach, from +3 to -362 kJ/mol over those molecules in their lowest spins, show none over 4 kJ/mol, though one between two of them wouldn't show, and that functional and basis tend to bind more than ωB97M-V does."}]}], "rates": {"no_saddle": "The methods enter only by the reaction's free energy, so their agreement says nothing of the rate's error.", "°C": [100, 200, 300, 400], "log10_rate_constant_cm3_per_molecule_and_s": {"hard spheres": [-9.6, -9.6, -9.6, -9.5]}, "ωB97M-V_log10_chance_per_collision": [0.0, 0.0, 0.0, 0.0], "ωB97M-V_limited_at_300_°C_by": "the reactants' meeting, so this is only a ceiling, and the need to line up can make the real rate far lower"}, "run_times": ["search over shapes, conformers and spins, with the learned potential OrbMol-v2, 3 runs (7 to 19 atoms): 21 to 121 s each on 4 vCPUs (AMD EPYC, Intel Xeon).", "ωB97X-D3(BJ) relaxations and vibrations, and single points in four functionals, in PySCF, 2 runs (7 to 12 atoms): 278 to 532 s each on 8 vCPUs (AMD EPYC).", "ωB97X-D3(BJ) relaxations and vibrations, and single points in four functionals, in PySCF (19 atoms): 3,894 s on 32 vCPUs (AMD EPYC).", "search for a reaction's path, with the learned potential OrbMol-v2 (19 atoms): 529 s on 16 vCPUs (AMD EPYC).", "ωB97X-D3(BJ) single points along a path, in PySCF (19 atoms): 1,080 s on 32 vCPUs (AMD EPYC)."]}